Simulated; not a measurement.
{"formula": "SrAl3CmO7", "space_group": "Cmm2", "property": "magnetic ground state among collinear orders", "method": {"name": "r²SCAN", "program": "dft", "known_error": "On compounds of Ce, Yb and the actinides in our tests, it told rightly whether a magnet has a net moment or is an antiferromagnet in 29 of 41, and gave moments to 30 of 43 that have no magnetic order."}, "notes": ["The moments are spins alone, and a site's is that within a sphere whose radius is about 0.4 of its atom's shortest bond.", "The values with spin–orbit coupling rest on a further run, with no atom moved and the spins started along c. All the others leave it out.", "Nearly all the compounds of Cm from which the hull is built are copies of like elements' compounds, so a missing competing phase is likelier than usual.", "The gap in r²SCAN is typically 20 to 30% too narrow, by our tests.", "With spin–orbit coupling a gap in r²SCAN is usually too narrow, so it needn't be nearer the real one than the gap without."], "caution": "Some of these results are doubtful; see the notes after them.", "values": {"magnetic_order": "antiferromagnetic", "kind_of_order_is_decided_in_this_method": true, "net_moment_μB_per_formula_unit": 0.0, "site_moments_μB": {"Cm": [6.41, -6.41]}, "with_spin_orbit": {"sizes_of_spin_moments_μB": {"Cm": 6.23}}, "without_it_on_the_same_k_points": {"sizes_of_spin_moments_μB": {"Cm": 6.41}}, "list_of_orders": [{"order": "spins opposed in all of the Cm–Cm pairs at 3.57 Å, all at 5.18 Å and none at 5.89 Å", "energy_meV_per_magnetic_atom": -3.5}, {"order": "spins opposed in all of the Cm–Cm pairs at 3.57 Å, all at 5.18 Å and half at 5.89 Å", "energy_meV_per_magnetic_atom": -3.5}, {"order": "spins opposed in all of the Cm–Cm pairs at 3.57 Å, all at 5.18 Å and all at 5.89 Å", "energy_meV_per_magnetic_atom": -3.4}, {"order": "spins opposed in all of the Cm–Cm pairs at 3.57 Å, none at 5.18 Å and none at 5.89 Å", "energy_meV_per_magnetic_atom": -3.4}, {"order": "the ground state's order (spins opposed in all of the Cm–Cm pairs at 3.57 Å, none at 5.18 Å and all at 5.89 Å)", "energy_meV_per_magnetic_atom": -3.4}, {"order": "parallel spins", "energy_meV_per_magnetic_atom": 0}]}, "structure": {"cell": {"a": 11.061, "b": 11.122, "c": 5.176}, "sites": [["Sr", "4e", 0, 0.161, 0], ["Al", "4c", 0.25, 0.25, 0.4943], ["Al", "4d", 0.1461, 0, 0.5296], ["Al", "4e", 0, 0.3584, 0.4514], ["Cm", "4d", 0.3384, 0, 0.9776], ["O", "2a", 0, 0, 0.6494], ["O", "2b", 0, 0.5, 0.3007], ["O", "4d", 0.1547, 0, 0.1966], ["O", "4e", 0, 0.3695, 0.7868], ["O", "8f", 0.1259, 0.2911, 0.304], ["O", "8f", 0.2166, 0.1231, 0.6882]], "relaxed_in": "r²SCAN", "starting_structure": "a guess, made by putting other elements into another crystal's structure, with its cell estimated from like compounds, by learned potentials and a fit to DFT's volumes"}, "ground_state": {"method": "r²SCAN", "program": "dft", "energy_above_hull_meV_per_atom": 3}, "notes_on_the_results": {"notes": ["By their coarse meshes of k-points, the list's energies can be several meV off.", "Spins are opposed in all of the Cm–Cm pairs at 3.57 Å and in none at 5.18 Å. The spins form alternating (110) layers, 2.5 to 5.3 Å apart.", "This is the lowest state found from 12 collinear starts. The list's distances and energies, per Cm, are from rougher runs with fewer k-points, on the structure relaxed from parallel spins. With the full k-points, and relaxed only where that promised a gain, this state lies 3.4 meV per Cm below parallel spins. Relaxing this order promised next to no gain, so its structure is the one to which the parallel start relaxed. The order that is lowest in the list has no final run to set against this one, so the pattern of the opposed spins is in doubt. The list leaves out further states, from −3.4 up."]}}